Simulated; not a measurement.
{"material": "I-42m Cu₂ZnSiTe₄(110) on P4mm BaTiO₃(100)", "family": "junctions of semiconductors and insulators", "design": {"substrate": "BaTiO3", "film": "Cu2ZnSiTe4", "fit": 1}, "method": "One abrupt interface between two stoichiometric slabs in vacuum, at 0 K, with the film strained to the substrate. Indices are on the axes of each space group's standard setting. Each crystal was relaxed beforehand in r²SCAN+rVV10 in VASP. The learned potential PET-MAD ranked its faces and endings, and with D3 chose the arrangement, and but for magnetic metals and some other magnets set the film's thinning and inner displacements and each slab's far face, which DFT holds as they are. r²SCAN+rVV10 in our DFT code (PAW, 480 eV, dipole correction) relaxed up to 6 Å on each side of the interface, and the same atoms of each slab alone, for up to three pairs of endings. The values are those of the pair with the highest work of separation less the cost of its two cuts, which is the potential's less what the bare slabs gain in DFT. Band edges are those of the unstrained bulk crystals in HSE06, plus any spin–orbit shift from r²SCAN in VASP, lined up by the atoms' potentials in each slab's middle, and followed to the interface along any field there.", "check_against_measurements": {"summary": "The valence offsets were compared with published measurements on 103 pairs, whatever face was measured, and the conduction offsets on 40, many of them derived from measured gaps. They were 0.91 and 0.93 eV off (root mean square). Half of the valence offsets were within 0.38 eV, but 19 missed by over 1 eV, and the worst by 3.9 eV. Sorted afterwards, those with a face that is said to be made neutral by a partly filled plane, or with a warning of a field, did no better than predicting no change, and those with a gap of over 6 eV were about 1.2 eV off. The work and the dipole are unchecked. About a fifth of the library was added after this comparison: most of its magnets, ordered alloys and semimetals, every crystal of over 24 atoms, and those with Pr, Nd or a noble gas.", "properties": {"valence offset": {"bar": "missed, with a mean error in a change of 0.92 eV, against a bar of 0.35 and 1.76 for predicting no change", "least_change_taken_as_resolved": "0.95 eV"}, "conduction offset": {"bar": "missed, with a mean error in a change of 0.70 eV, against a bar of 0.35 and 1.42 for predicting no change", "least_change_taken_as_resolved": "0.95 eV"}}}, "known_limit": "Our DFT code often warns that a k-mesh, which is shifted off Γ, lacks the crystal's symmetry. For 107 bulk crystals with that warning, the HSE06 gaps were within 0.1 eV of VASP's. Its effect on the slabs is untested.", "warnings": ["Nothing tests how far the two crystals would react in time, or whether this interface could be grown. Other faces, endings or oxygen contents can give very different values."], "caution": "Some of these results are doubtful; see the notes after them.", "substrate": {"formula": "BaTiO3", "space_group": "P4mm", "lattice_lengths_A": [3.976, 3.976, 4.038], "face": "(100)", "cells_in_the_ending": 1, "outer_planes_before_relaxing": "TiO₂, BaO at 2.0 Å", "on_the_relaxed_bare_face": "each element's outermost atom lies at a depth of 0.0 Å for O, 0.1 Å for Ti and 1.9 Å for Ba", "hse06_gap_eV": 3.28, "r2scan_rvv10_gap_without_spin_orbit_coupling_eV": 2.21, "spin_orbit_coupling_included": true, "bare_ionisation_energy_eV": 7.45, "bare_electron_affinity_eV": 4.17}, "film": {"formula": "Cu2ZnSiTe4", "space_group": "I-42m", "lattice_lengths_A": [5.952, 5.952, 11.845], "face": "(110)", "cells_in_the_ending": 1, "outer_planes_before_relaxing": "CuTe, ZnSiTe₂ at 2.1 Å (the cut goes through a plane of Cu₂Te₂, and leaves it partly filled, with CuTe)", "on_the_relaxed_bare_face": "each element's outermost atom lies at a depth of 0.0 Å for Te, 0.7 Å for Cu, 2.2 Å for Si and 2.9 Å for Zn", "note": "The lattice lengths are the unstrained crystal's, and the bare levels the strained film's.", "hse06_gap_eV": 0.88, "r2scan_rvv10_gap_without_spin_orbit_coupling_eV": 0.5, "spin_orbit_coupling_included": true, "bare_ionisation_energy_eV": 5.12, "bare_electron_affinity_eV": 4.24}, "fit": "2 cells of Cu₂ZnSiTe₄(110) on 6 of BaTiO₃(100), with [1-10] along [001], in 96.3 Å² and 246 atoms; the film is strained by +0.7% and −4.1% in the plane and +0.9% along its normal", "values": {"valence_offset_eV": 2.8, "conduction_offset_eV": 0.39, "work_of_separation_J_per_m2": 0.53, "shortest_distance_across_A": 1.92, "interface_dipole_eV": 0.46, "alignment": "staggered (type II), with the lower conduction edge in BaTiO₃ and the higher valence edge in Cu₂ZnSiTe₄"}, "standard_errors": {"work_of_separation_J_per_m2": 0.01, "valence_offset_eV": 1.08, "conduction_offset_eV": 1.08, "interface_dipole_eV": 0.78, "shortest_distance_across_A": 0.07}, "definitions": {"valence_offset_eV": "The film's valence edge less the substrate's.", "conduction_offset_eV": "The film's conduction edge less the substrate's.", "work_of_separation_J_per_m2": "The energy to part the interface into two relaxed slabs, with the film still strained.", "shortest_distance_across_A": "The shortest distance between an atom of the substrate and one of the film.", "interface_dipole_eV": "How far joining raises the film's levels against the substrate's, from where a common vacuum level puts them.", "standard_errors": "Rough allowances for tied endings, a field in a slab, charge in r²SCAN's bands or a semimetal's gap on the k-mesh. They aren't statistical, and leave out the method's own error."}, "search": ["the learned potential PET-MAD, with D3's dispersion, relaxed 32 placings of 2 pairs of endings, and has a work of separation of 0.56 J/m² for this one", "BaTiO₃ ends, before relaxing and in one cell of its face, in TiO₂, BaO at 2.0 Å", "Cu₂ZnSiTe₄ ends, before relaxing and in one cell of its face, in CuTe, ZnSiTe₂ at 2.1 Å (the cut goes through a plane of Cu₂Te₂, and leaves it partly filled, with CuTe)"], "other_endings": ["in the same DFT with BaTiO₃ ending in BaO, TiO₂ at 2.0 Å, which ranks 0.02 J/m² behind: valence offset +0.67 eV, conduction offset −1.74 eV, dipole +1.96 eV and work of separation 0.51 J/m², with a bare ionisation energy of 3.83 eV for BaTiO₃ and Cu–O nearest across (its joined cell's furthest atom, of Cu, moved 2.34 Å; less sure, for a rearranged joined cell and the start of a reaction or of mixing)", "another pair of endings ties with the first, in this ranking or in the potential's alone, so its values could have come first"], "bonding": "shortest distance across 1.92 Å (Cu–O, the film's atom first); contacts within 1.17 times their covalent radii and 0.7 Å of both atoms' shortest: Cu–O 3.1 per nm² at 1.92–2.17 Å, Te–Ti 2.1 per nm² at 2.80–2.94 Å", "structure": {"cell_A": [[0.0, 8.076, 0.0], [-11.928, 0.0, 0.0], [0.0, 0.0, 60.48]], "symbols": "Ba O Ti O O Ba O Ti O O Ba O Ti O O Ba O Ti O O Ba O Ti O O Ba O Ti O O Ba O Ti O O Ba O Ti O O Ba O Ti O O Ba O Ti O O Ba O Ti O O Ba O Ti O O Ba O Ti O O Ba O Ti O O Ba O Ti O O Ba O Ti O O Ba O Ti O O Ba O Ti O O Ba O Ti O O Ba O Ti O O Ba O Ti O O Ba O Ti O O Ba O Ti O O Ba O Ti O O Ba O Ti O O Ba O Ti O O Ba O Ti O O Ba O Ti O O Ba O Ti O O Ba O Ti O O Cu Te Zn Si Te Te Te Cu Cu Te Zn Si Te Te Te Cu Cu Te Zn Si Te Te Te Cu Cu Te Zn Si Te Te Te Cu Cu Te Zn Si Te Te Te Cu Cu Te Zn Si Te Te Te Cu Cu Te Zn Si Te Te Te Cu Cu Te Zn Si Te Te Te Cu Cu Te Zn Si Te Te Te Cu Cu Te Zn Si Te Te Te Cu Cu Te Zn Si Te Te Te Cu Cu Te Zn Si Te Te Te Cu", "substrate_atoms": 150, "positions_from_the_learned_potential_A": [[-7.94, 0.02, 7.52], [-5.97, 1.97, 7.47], [-5.95, 2.07, 9.36], [-5.97, 3.97, 9.37], [-7.96, 1.98, 9.38], [-7.95, 0.01, 11.42], [-5.97, 1.97, 11.41], [-5.96, 2.09, 13.38], [-5.96, 3.95, 13.38], [-7.95, 1.97, 13.38], [-7.95, 0.01, 15.37], [-5.96, 1.97, 15.37], [-5.96, 2.09, 17.36], [-5.96, 3.95, 17.36], [-7.95, 1.97, 17.36], [-7.95, 0.01, 19.35], [-5.96, 1.97, 19.35], [-6.04, 2.09, 21.29], [-5.94, 3.93, 21.33], [-7.91, 1.97, 21.33], [-7.98, 0.01, 23.4], [-5.96, 1.96, 23.34], [-5.99, 2.09, 25.21], [-5.91, 3.87, 25.29], [-7.83, 1.85, 25.48], [-7.94, 4.06, 7.52], [-5.97, 6.01, 7.47], [-5.95, 6.11, 9.36], [-5.97, 8.01, 9.37], [-7.96, 6.02, 9.38], [-7.95, 4.05, 11.42], [-5.97, 6.01, 11.41], [-5.96, 6.13, 13.38], [-5.96, 7.99, 13.38], [-7.95, 6.01, 13.38], [-7.95, 4.05, 15.37], [-5.96, 6.01, 15.37], [-5.96, 6.13, 17.36], [-5.96, 7.99, 17.36], [-7.95, 6.01, 17.36], [-7.95, 4.05, 19.35], [-5.96, 6.01, 19.35], [-6.05, 6.13, 21.35], [-5.96, 7.97, 21.34], [-7.92, 5.99, 21.34], [-7.96, 4.03, 23.4], [-5.98, 5.98, 23.31], [-6.08, 6.14, 25.29], [-5.95, 7.92, 25.29], [-7.88, 5.95, 25.4], [-3.97, 0.02, 7.52], [-2.0, 1.97, 7.47], [-1.97, 2.07, 9.36], [-1.99, 3.97, 9.37], [-3.98, 1.98, 9.38], [-3.97, 0.01, 11.42], [-1.99, 1.97, 11.41], [-1.99, 2.09, 13.38], [-1.99, 3.95, 13.38], [-3.98, 1.97, 13.38], [-3.98, 0.01, 15.37], [-1.99, 1.97, 15.37], [-1.99, 2.09, 17.36], [-1.99, 3.95, 17.36], [-3.98, 1.97, 17.36], [-3.98, 0.01, 19.35], [-1.99, 1.97, 19.35], [-2.06, 2.09, 21.28], [-1.97, 3.93, 21.33], [-3.93, 1.96, 21.33], [-4.03, 8.06, 23.34], [-2.01, 1.99, 23.35], [-2.11, 1.98, 25.19], [-1.99, 3.86, 25.44], [-3.93, 1.89, 25.38], [-3.97, 4.06, 7.52], [-2.0, 6.01, 7.47], [-1.97, 6.11, 9.36], [-1.99, 8.01, 9.37], [-3.98, 6.02, 9.38], [-3.97, 4.05, 11.42], [-1.99, 6.01, 11.41], [-1.99, 6.13, 13.38], [-1.99, 7.99, 13.38], [-3.98, 6.01, 13.38], [-3.98, 4.05, 15.37], [-1.99, 6.01, 15.37], [-1.99, 6.13, 17.36], [-1.99, 7.99, 17.36], [-3.98, 6.01, 17.36], [-3.98, 4.05, 19.35], [-1.99, 6.01, 19.35], [-2.04, 6.14, 21.29], [-1.96, 7.99, 21.33], [-3.91, 6.01, 21.36], [-4.0, 4.06, 23.38], [-1.85, 6.01, 23.3], [-1.99, 6.21, 25.16], [-1.91, 8.02, 25.29], [-3.79, 6.04, 25.09], [-11.92, 0.02, 7.52], [-9.95, 1.97, 7.47], [-9.92, 2.07, 9.36], [-9.94, 3.97, 9.37], [-0.01, 1.98, 9.38], [-11.92, 0.01, 11.42], [-9.94, 1.97, 11.41], [-9.94, 2.09, 13.38], [-9.94, 3.95, 13.38], [0.0, 1.97, 13.38], [0.0, 0.01, 15.37], [-9.94, 1.97, 15.37], [-9.94, 2.09, 17.36], [-9.94, 3.95, 17.36], [0.0, 1.97, 17.36], [0.0, 0.01, 19.35], [-9.94, 1.97, 19.35], [-9.99, 2.1, 21.33], [-9.93, 3.94, 21.35], [-11.89, 1.97, 21.36], [-11.9, 0.02, 23.35], [-9.89, 1.94, 23.33], [-10.11, 2.16, 25.28], [-9.92, 3.96, 25.25], [-11.88, 1.96, 25.25], [-11.92, 4.06, 7.52], [-9.95, 6.01, 7.47], [-9.92, 6.11, 9.36], [-9.94, 8.01, 9.37], [-0.01, 6.02, 9.38], [-11.92, 4.05, 11.42], [-9.94, 6.01, 11.41], [-9.94, 6.13, 13.38], [-9.94, 7.99, 13.38], [0.0, 6.01, 13.38], [0.0, 4.05, 15.37], [-9.94, 6.01, 15.37], [-9.94, 6.13, 17.36], [-9.94, 7.99, 17.36], [0.0, 6.01, 17.36], [0.0, 4.05, 19.35], [-9.94, 6.01, 19.35], [-10.0, 6.13, 21.28], [-9.92, 7.97, 21.33], [-11.87, 6.0, 21.32], [-0.04, 4.03, 23.36], [-9.93, 6.03, 23.35], [-10.03, 6.06, 25.2], [-9.83, 7.88, 25.42], [-11.86, 5.98, 25.35], [-9.12, 4.54, 52.24], [-10.71, 6.16, 53.01], [-6.35, 6.03, 50.12], [-11.86, 5.78, 50.86], [-7.47, 3.76, 50.66], [-7.64, 8.0, 51.07], [-10.46, 5.88, 48.71], [-8.74, 7.78, 48.77], [-8.93, 3.88, 48.59], [-4.36, 5.82, 48.5], [-11.9, 5.83, 46.5], [-5.93, 5.83, 46.5], [-7.51, 7.79, 46.5], [-7.5, 3.87, 46.5], [-4.44, 5.85, 44.44], [-8.89, 3.82, 44.38], [-8.89, 7.87, 44.37], [-10.4, 5.85, 44.31], [-5.93, 5.83, 42.25], [-11.89, 5.83, 42.26], [-7.51, 3.76, 42.25], [-7.5, 7.9, 42.25], [-10.41, 5.85, 40.2], [-8.89, 7.86, 40.13], [-8.89, 3.83, 40.13], [-4.44, 5.85, 40.06], [-11.9, 5.83, 38.0], [-5.93, 5.83, 38.01], [-7.51, 7.79, 38.01], [-7.5, 3.87, 38.01], [-4.44, 5.85, 35.95], [-8.89, 3.82, 35.89], [-8.89, 7.87, 35.88], [-10.4, 5.85, 35.82], [-5.93, 5.83, 33.76], [-11.89, 5.83, 33.76], [-7.51, 3.76, 33.76], [-7.5, 7.9, 33.76], [-10.36, 5.83, 31.72], [-8.8, 7.9, 31.51], [-8.77, 3.77, 31.52], [-4.37, 5.9, 31.72], [-6.45, 1.86, 30.1], [-5.86, 5.87, 29.7], [-7.55, 7.77, 29.25], [-7.52, 4.03, 29.31], [-4.42, 6.04, 27.7], [-2.73, 4.25, 27.17], [-3.16, 0.5, 52.24], [-4.75, 2.12, 53.01], [-0.39, 1.99, 50.12], [-5.89, 1.74, 50.86], [-1.5, 7.8, 50.66], [-1.67, 3.96, 51.07], [-4.49, 1.84, 48.71], [-2.77, 3.74, 48.77], [-2.96, 7.92, 48.59], [-10.33, 1.78, 48.5], [-5.93, 1.79, 46.5], [-11.89, 1.79, 46.5], [-1.55, 3.76, 46.5], [-1.54, 7.9, 46.5], [-10.41, 1.81, 44.44], [-2.93, 7.86, 44.38], [-2.92, 3.83, 44.37], [-4.44, 1.81, 44.31], [-11.9, 1.79, 42.25], [-5.93, 1.79, 42.26], [-1.55, 7.79, 42.25], [-1.54, 3.87, 42.25], [-4.44, 1.81, 40.2], [-2.93, 3.82, 40.13], [-2.92, 7.87, 40.13], [-10.4, 1.81, 40.06], [-5.93, 1.79, 38.0], [-11.89, 1.79, 38.01], [-1.55, 3.76, 38.01], [-1.54, 7.9, 38.01], [-10.41, 1.81, 35.95], [-2.93, 7.86, 35.89], [-2.92, 3.83, 35.88], [-4.44, 1.81, 35.82], [-11.9, 1.79, 33.76], [-5.93, 1.79, 33.76], [-1.55, 7.79, 33.76], [-1.54, 3.87, 33.76], [-4.41, 1.78, 31.72], [-2.9, 3.84, 31.59], [-2.73, 7.85, 31.47], [-10.39, 1.8, 31.7], [-0.44, 5.88, 30.07], [-11.86, 1.74, 29.62], [-1.61, 3.68, 29.39], [-1.6, 7.97, 29.17], [-10.01, 2.28, 28.1], [-8.6, 0.5, 26.91]], "relaxed_positions_A": [[-7.94, 0.02, 7.52], [-5.97, 1.97, 7.47], [-5.95, 2.07, 9.36], [-5.97, 3.97, 9.37], [-7.96, 1.98, 9.38], [-7.95, 0.01, 11.42], [-5.97, 1.97, 11.41], [-5.96, 2.09, 13.38], [-5.96, 3.95, 13.38], [-7.95, 1.97, 13.38], [-7.95, 0.01, 15.37], [-5.96, 1.97, 15.37], [-5.96, 2.09, 17.36], [-5.96, 3.95, 17.36], [-7.95, 1.97, 17.36], [-7.95, 0.01, 19.35], [-5.96, 1.97, 19.35], [-6.03, 2.09, 21.31], [-5.95, 3.93, 21.33], [-7.91, 1.97, 21.33], [-7.98, 0.01, 23.4], [-5.97, 1.96, 23.34], [-6.01, 2.09, 25.22], [-5.92, 3.87, 25.27], [-7.85, 1.86, 25.45], [-7.94, 4.06, 7.52], [-5.97, 6.01, 7.47], [-5.95, 6.11, 9.36], [-5.97, 8.01, 9.37], [-7.96, 6.02, 9.38], [-7.95, 4.05, 11.42], [-5.97, 6.01, 11.41], [-5.96, 6.13, 13.38], [-5.96, 7.99, 13.38], [-7.95, 6.01, 13.38], [-7.95, 4.05, 15.37], [-5.96, 6.01, 15.37], [-5.96, 6.13, 17.36], [-5.96, 7.99, 17.36], [-7.95, 6.01, 17.36], [-7.95, 4.05, 19.35], [-5.96, 6.01, 19.35], [-6.04, 6.13, 21.36], [-5.96, 7.98, 21.33], [-7.93, 6.0, 21.33], [-7.96, 4.03, 23.4], [-5.97, 5.99, 23.3], [-6.07, 6.14, 25.28], [-5.96, 7.93, 25.28], [-7.88, 5.95, 25.37], [-3.97, 0.02, 7.52], [-2.0, 1.97, 7.47], [-1.97, 2.07, 9.36], [-1.99, 3.97, 9.37], [-3.98, 1.98, 9.38], [-3.97, 0.01, 11.42], [-1.99, 1.97, 11.41], [-1.99, 2.09, 13.38], [-1.99, 3.95, 13.38], [-3.98, 1.97, 13.38], [-3.98, 0.01, 15.37], [-1.99, 1.97, 15.37], [-1.99, 2.09, 17.36], [-1.99, 3.95, 17.36], [-3.98, 1.97, 17.36], [-3.98, 0.01, 19.35], [-1.99, 1.97, 19.35], [-2.05, 2.1, 21.29], [-1.97, 3.94, 21.32], [-3.94, 1.96, 21.32], [-4.03, 8.07, 23.36], [-2.02, 2.0, 23.36], [-2.1, 2.0, 25.2], [-2.01, 3.89, 25.44], [-3.93, 1.9, 25.37], [-3.97, 4.06, 7.52], [-2.0, 6.01, 7.47], [-1.97, 6.11, 9.36], [-1.99, 8.01, 9.37], [-3.98, 6.02, 9.38], [-3.97, 4.05, 11.42], [-1.99, 6.01, 11.41], [-1.99, 6.13, 13.38], [-1.99, 7.99, 13.38], [-3.98, 6.01, 13.38], [-3.98, 4.05, 15.37], [-1.99, 6.01, 15.37], [-1.99, 6.13, 17.36], [-1.99, 7.99, 17.36], [-3.98, 6.01, 17.36], [-3.98, 4.05, 19.35], [-1.99, 6.01, 19.35], [-2.04, 6.15, 21.31], [-1.97, 7.99, 21.34], [-3.92, 6.01, 21.35], [-4.0, 4.05, 23.37], [-1.86, 6.01, 23.29], [-2.01, 6.19, 25.16], [-1.93, 8.01, 25.27], [-3.82, 6.03, 25.05], [-11.92, 0.02, 7.52], [-9.95, 1.97, 7.47], [-9.92, 2.07, 9.36], [-9.94, 3.97, 9.37], [-0.01, 1.98, 9.38], [-11.92, 0.01, 11.42], [-9.94, 1.97, 11.41], [-9.94, 2.09, 13.38], [-9.94, 3.95, 13.38], [0.0, 1.97, 13.38], [0.0, 0.01, 15.37], [-9.94, 1.97, 15.37], [-9.94, 2.09, 17.36], [-9.94, 3.95, 17.36], [0.0, 1.97, 17.36], [0.0, 0.01, 19.35], [-9.94, 1.97, 19.35], [-9.99, 2.1, 21.35], [-9.93, 3.94, 21.35], [-11.9, 1.97, 21.35], [-11.91, 0.02, 23.37], [-9.9, 1.94, 23.32], [-10.1, 2.16, 25.3], [-9.93, 3.96, 25.23], [-11.9, 1.97, 25.25], [-11.92, 4.06, 7.52], [-9.95, 6.01, 7.47], [-9.92, 6.11, 9.36], [-9.94, 8.01, 9.37], [-0.01, 6.02, 9.38], [-11.92, 4.05, 11.42], [-9.94, 6.01, 11.41], [-9.94, 6.13, 13.38], [-9.94, 7.99, 13.38], [0.0, 6.01, 13.38], [0.0, 4.05, 15.37], [-9.94, 6.01, 15.37], [-9.94, 6.13, 17.36], [-9.94, 7.99, 17.36], [0.0, 6.01, 17.36], [0.0, 4.05, 19.35], [-9.94, 6.01, 19.35], [-9.99, 6.14, 21.3], [-9.93, 7.98, 21.32], [-11.88, 6.0, 21.31], [-0.04, 4.04, 23.38], [-9.93, 6.04, 23.34], [-10.03, 6.07, 25.2], [-9.83, 7.89, 25.41], [-11.86, 5.99, 25.33], [-9.12, 4.55, 52.25], [-10.71, 6.17, 53.02], [-6.35, 6.04, 50.13], [-11.86, 5.79, 50.87], [-7.47, 3.78, 50.67], [-7.64, 8.01, 51.08], [-10.45, 5.89, 48.72], [-8.73, 7.79, 48.78], [-8.93, 3.9, 48.6], [-4.36, 5.83, 48.51], [-11.9, 5.84, 46.51], [-5.93, 5.84, 46.51], [-7.51, 7.8, 46.51], [-7.5, 3.88, 46.51], [-4.44, 5.86, 44.45], [-8.89, 3.83, 44.39], [-8.89, 7.88, 44.38], [-10.4, 5.86, 44.32], [-5.93, 5.84, 42.26], [-11.89, 5.84, 42.27], [-7.51, 3.77, 42.26], [-7.5, 7.91, 42.26], [-10.4, 5.86, 40.21], [-8.89, 7.87, 40.14], [-8.89, 3.84, 40.14], [-4.44, 5.86, 40.08], [-11.9, 5.84, 38.01], [-5.93, 5.84, 38.02], [-7.51, 7.8, 38.02], [-7.5, 3.88, 38.02], [-4.44, 5.86, 35.96], [-8.89, 3.83, 35.9], [-8.89, 7.88, 35.89], [-10.4, 5.86, 35.83], [-5.93, 5.84, 33.77], [-11.89, 5.84, 33.77], [-7.51, 3.77, 33.77], [-7.5, 7.91, 33.77], [-10.35, 5.84, 31.73], [-8.79, 7.9, 31.52], [-8.78, 3.8, 31.56], [-4.34, 5.9, 31.73], [-6.41, 1.85, 30.08], [-5.83, 5.87, 29.71], [-7.55, 7.77, 29.25], [-7.51, 4.03, 29.36], [-4.4, 6.04, 27.69], [-2.7, 4.24, 27.2], [-3.16, 0.51, 52.25], [-4.75, 2.13, 53.02], [-0.39, 2.0, 50.13], [-5.89, 1.75, 50.87], [-1.5, 7.81, 50.67], [-1.67, 3.97, 51.08], [-4.49, 1.85, 48.72], [-2.77, 3.75, 48.78], [-2.96, 7.93, 48.6], [-10.33, 1.79, 48.51], [-5.93, 1.8, 46.51], [-11.89, 1.81, 46.51], [-1.55, 3.77, 46.51], [-1.54, 7.91, 46.51], [-10.4, 1.82, 44.45], [-2.92, 7.87, 44.39], [-2.92, 3.84, 44.38], [-4.44, 1.82, 44.32], [-11.9, 1.8, 42.26], [-5.93, 1.81, 42.27], [-1.55, 7.8, 42.26], [-1.54, 3.88, 42.26], [-4.44, 1.82, 40.21], [-2.92, 3.83, 40.14], [-2.92, 7.88, 40.14], [-10.4, 1.82, 40.08], [-5.93, 1.8, 38.01], [-11.89, 1.81, 38.02], [-1.55, 3.77, 38.02], [-1.54, 7.91, 38.02], [-10.4, 1.82, 35.96], [-2.92, 7.87, 35.9], [-2.92, 3.84, 35.89], [-4.44, 1.82, 35.83], [-11.9, 1.8, 33.77], [-5.93, 1.81, 33.77], [-1.55, 7.8, 33.77], [-1.54, 3.88, 33.77], [-4.4, 1.78, 31.73], [-2.91, 3.83, 31.61], [-2.74, 7.86, 31.5], [-10.36, 1.81, 31.71], [-0.41, 5.86, 30.08], [-11.83, 1.74, 29.64], [-1.61, 3.66, 29.43], [-1.58, 7.97, 29.22], [-9.99, 2.24, 28.09], [-8.57, 0.43, 26.92]], "largest_force_eV_per_A": 0.039}, "notes_on_the_results": {"warnings": ["Cu₂ZnSiTe₄'s bare levels, and so the dipole, are those of its partly filled plane, and may be far from a real surface's. So may the line-up, where the crystals hardly bond.", "In r²SCAN's narrower gaps the two crystals' bands overlap, so charge that passes between them may make the offsets too small."]}, "run_times": ["structure search with the learned potential PET-MAD and D3 (246 atoms): 503 s on 16 vCPUs (AMD EPYC).", "r²SCAN+rVV10 potentials and edges of a bulk crystal in our DFT code, 2 runs (5 to 8 atoms): 7 to 8 s each on 16 vCPUs (AMD EPYC, Intel Xeon).", "HSE06 band edges of a bulk crystal in our DFT code, 2 runs (5 to 8 atoms): 14 to 17 s each on 16 vCPUs (AMD EPYC, Intel Xeon).", "r²SCAN+rVV10 relaxation of a slab in our DFT code, 5 runs (96 to 246 atoms): 97 to 1,369 s each on 16 vCPUs (AMD EPYC, Intel Xeon).", "r²SCAN+rVV10 single point of a slab in our DFT code, 2 runs (246 atoms): 380 to 546 s each on 60 vCPUs (AMD EPYC, Intel Xeon).", "r²SCAN+rVV10 single point of a slab in our DFT code, 3 runs (96 to 150 atoms): 88 to 122 s each on 16 vCPUs (AMD EPYC, Intel Xeon)."]}